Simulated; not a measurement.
{"material": "R-3m Bi(0001) on P6₃/mmc BaAgP(0001)", "family": "metals on semiconductors and insulators", "design": {"substrate": "BaAgP", "film": "Bi", "fit": 1}, "method": "One abrupt interface between two stoichiometric slabs in vacuum, at 0 K, with the film strained to the substrate. Indices are on the axes of each space group's standard setting. Each crystal was relaxed beforehand in r²SCAN+rVV10 in VASP. The learned potential PET-MAD ranked its faces and endings, and with D3 chose the arrangement, and but for magnetic metals and some other magnets set the film's thinning and inner displacements and each slab's far face, which DFT holds as they are. r²SCAN+rVV10 in our DFT code (PAW, 480 eV, dipole correction) relaxed up to 6 Å on each side of the interface, and the same atoms of each slab alone, for up to three pairs of endings. The values are those of the pair with the highest work of separation less the cost of its two cuts, which is the potential's less what the bare slabs gain in DFT. Band edges are those of the unstrained bulk crystals in HSE06, plus any spin–orbit shift from r²SCAN in VASP, lined up by the atoms' potentials in each slab's middle, and followed to the interface along any field there.", "check_against_measurements": {"summary": "The barriers were compared with published measurements on 249 pairs, whatever face was measured and with a pair's two barriers related by its measured gap, and were 0.45 eV off for electrons and 0.53 for holes (root mean square), with the largest misses on wide gaps. Their differences between two substrates under one metal beat predicting none, though for electrons only narrowly without the gaps of over 5 eV, but those between two metals on one substrate didn't: they were 0.44 eV off against 0.38, though 70% of those measured at 0.2 eV or more had the right sign. The works were compared with those of 62 pairs, mostly from liquid drops on ceramics or glass and then raised by 28% (the median by which the solid metals' calculated surface energies exceed their liquids' measured surface tensions), and were 0.76 J/m² too high on average, most of all on nitrides, SiC and diamond, and their differences were worse than predicting none (1.04 against 0.54 J/m²). The dipole is unchecked. Where two metals' barriers were calculated to differ by 0.65 eV or more, the measured difference was typically a third of that, so a ranking of metals is the calculation's, and may not hold in real contacts. The 25 electron barriers that were calculated at 0.6 eV or less, with 1.5 eV or more for holes, were 0.5 eV too low on average. About a fifth of the library was added after this comparison: most of its magnets, ordered alloys and semimetals, every crystal of over 24 atoms, and those with Pr, Nd or a noble gas. Eleven electron barriers with those metals, seven of them Cr's, were then 0.77 eV off, or 0.43 without Cr on BN, which was 2.2 eV too low. Three more were stopped unfinished.", "properties": {"electron barrier": {"bar": "missed, with an error in a change of substrate of 0.63 eV, against a bar of 0.40 and 1.31 for predicting no change", "least_change_taken_as_resolved": "0.65 eV"}, "hole barrier": {"bar": "missed, with an error in a change of substrate of 0.80 eV, against a bar of 0.40 and 1.71 for predicting no change", "least_change_taken_as_resolved": "0.8 eV"}}, "failed": {"a barrier's change between two metals on one substrate": "an error of 0.44 eV, against a bar of 0.40 and 0.38 for predicting no change", "work of separation": "an error in a change of 1.04 J/m², against a bar of 0.45 and 0.54 for predicting no change"}}, "known_limit": "Against measurements of liquid metals on crystals with a gap, this method's works of separation did worse than predicting no change. They are those of ideal, clean faces, and can be many times the measured ones, above all on diamond, SiC and nitrides.", "warnings": ["Nothing tests whether the two crystals would react, or whether this interface could be grown. Other faces, endings or oxygen contents can give very different values."], "caution": "Some of these results are doubtful; see the notes after them.", "substrate": {"formula": "BaAgP", "space_group": "P6_3/mmc", "lattice_lengths_A": [4.484, 4.484, 8.865], "face": "(0001)", "cells_in_the_ending": 2, "outer_planes_before_relaxing": "Ba, Ag₂P₂ at 2.2 Å", "hse06_gap_eV": 0.73, "r2scan_rvv10_gap_without_spin_orbit_coupling_eV": 0.39, "spin_orbit_coupling_included": true, "bare_ionisation_energy_eV": 1.59, "bare_electron_affinity_eV": 0.85}, "film": {"formula": "Bi", "space_group": "R-3m", "lattice_lengths_A": [4.524, 4.524, 12.052], "face": "(0001)", "cells_in_the_ending": 1, "outer_planes_before_relaxing": "Bi, Bi at 1.6 Å", "note": "The lattice lengths are the unstrained crystal's, and the bare levels the strained film's.", "bare_work_function_eV": 3.91}, "fit": "2 cells of Bi(0001) on 2 of BaAgP(0001), with [1-210] along [11-20], in 34.8 Å² and 42 atoms; the film is strained by −0.9% and −0.9% in the plane and +1.6% along its normal", "values": {"electron_barrier_eV": 0.92, "hole_barrier_eV": -0.18, "work_of_separation_J_per_m2": 0.6, "shortest_distance_across_A": 3.66, "interface_dipole_eV": 2.15}, "standard_errors": {"electron_barrier_eV": 0.2, "hole_barrier_eV": 0.2, "interface_dipole_eV": 0.2}, "definitions": {"electron_barrier_eV": "The substrate's conduction edge less the Fermi level.", "hole_barrier_eV": "The Fermi level less the substrate's valence edge.", "work_of_separation_J_per_m2": "The energy to part the interface into two relaxed slabs, with the film still strained.", "shortest_distance_across_A": "The shortest distance between an atom of the substrate and one of the film.", "interface_dipole_eV": "How far joining raises the film's levels against the substrate's, from where a common vacuum level puts them.", "standard_errors": "Rough allowances for tied endings, a field in a slab, charge in r²SCAN's bands or a semimetal's gap on the k-mesh. They aren't statistical, and leave out the method's own error."}, "search": ["the learned potential PET-MAD, with D3's dispersion, relaxed 32 placings, and has a work of separation of 0.69 J/m² for this one", "BaAgP(0001) is made neutral by a partly filled outer plane, and ends, before relaxing and in 2 cells of its face, in Ba, Ag₂P₂ at 2.2 Å", "Bi ends, before relaxing and in one cell of its face, in Bi, Bi at 1.6 Å"], "other_endings": [], "bonding": "shortest distance across 3.66 Å (Bi–Ba, the film's atom first); contacts within 1.17 times their covalent radii and 0.7 Å of both atoms' shortest: Bi–Ba 11.5 per nm² at 3.66–4.12 Å", "structure": {"cell_A": [[4.484, 0.0, 0.0], [0.0, 7.766, 0.0], [0.0, 0.0, 48.0]], "symbols": "Ba Ag P Ag P Ba Ba Ag P Ag P Ba Ba Ag P Ag P Ba Ba Ag P Ag P Ba Ba Ag P Ag P Ba Bi Bi Bi Bi Bi Bi Bi Bi Bi Bi Bi Bi", "substrate_atoms": 30, "positions_from_the_learned_potential_A": [[4.48, 0.08, 7.07], [2.24, 1.42, 8.97], [2.24, 6.47, 8.77], [4.48, 5.01, 8.72], [4.48, 2.54, 9.12], [4.48, 7.72, 11.14], [2.24, 3.93, 11.11], [2.24, 6.47, 13.34], [2.24, 1.29, 13.34], [4.48, 2.59, 13.34], [0.0, 5.18, 13.34], [0.0, 0.0, 15.56], [2.24, 3.88, 15.56], [2.24, 1.29, 17.77], [2.24, 6.47, 17.77], [0.0, 5.18, 17.77], [4.48, 2.59, 17.77], [0.0, 0.0, 19.99], [2.24, 3.88, 19.99], [2.24, 6.47, 22.21], [2.24, 1.29, 22.21], [4.48, 2.59, 22.21], [0.0, 5.18, 22.21], [4.48, 0.05, 24.51], [2.24, 3.84, 24.47], [2.25, 1.15, 26.87], [2.24, 6.43, 26.44], [4.48, 5.29, 26.61], [4.48, 2.61, 26.67], [2.24, 3.96, 28.58], [4.47, 2.53, 40.93], [2.23, 3.82, 39.3], [2.23, 1.24, 36.74], [4.47, 2.53, 35.13], [4.48, 0.03, 32.68], [2.23, 1.15, 30.94], [2.23, 6.41, 40.93], [4.47, 7.7, 39.3], [4.47, 5.12, 36.74], [2.23, 6.41, 35.12], [2.24, 3.75, 32.65], [4.48, 5.2, 31.14]], "relaxed_positions_A": [[4.48, 0.08, 7.07], [2.24, 1.42, 8.97], [2.24, 6.47, 8.77], [4.48, 5.01, 8.72], [4.48, 2.54, 9.12], [4.48, 7.72, 11.14], [2.24, 3.93, 11.11], [2.24, 6.47, 13.34], [2.24, 1.29, 13.34], [4.48, 2.59, 13.34], [0.0, 5.18, 13.34], [0.0, 0.0, 15.56], [2.24, 3.88, 15.56], [2.24, 1.29, 17.77], [2.24, 6.47, 17.77], [0.0, 5.18, 17.77], [4.48, 2.59, 17.77], [0.0, 0.0, 19.99], [2.24, 3.88, 19.99], [2.24, 6.47, 22.21], [2.24, 1.29, 22.21], [4.48, 2.59, 22.21], [0.0, 5.18, 22.21], [4.48, 0.06, 24.48], [2.24, 3.84, 24.44], [2.25, 1.15, 26.87], [2.24, 6.44, 26.45], [4.48, 5.29, 26.6], [4.48, 2.6, 26.72], [2.24, 3.98, 28.57], [4.48, 2.53, 41.0], [2.23, 3.82, 39.38], [2.24, 1.24, 36.81], [4.48, 2.54, 35.18], [4.48, 0.04, 32.71], [2.24, 1.11, 30.93], [2.24, 6.41, 41.0], [4.48, 7.7, 39.38], [4.48, 5.12, 36.81], [2.24, 6.41, 35.17], [2.24, 3.69, 32.68], [4.48, 5.18, 31.2]], "largest_force_eV_per_A": 0.017}, "notes_on_the_results": {"warnings": ["Alone, the slab of BaAgP has states deep in its gap, as a face that isn't fully reconstructed does. Its bare levels, the dipole and the work may therefore be far from a real surface's.", "The Fermi level has reached r²SCAN's own valence band, whose carriers hold it back, so the barriers are less sure. The edges are read just behind the relaxed atoms.", "A negative barrier's size isn't reliable, since the edges were corrected after the charge had settled, and the k-mesh misses the band's extremum. It means that there is little or no barrier, and that the other is about the gap."]}, "run_times": ["structure search with the learned potential PET-MAD and D3 (42 atoms): 133 s on 16 vCPUs (AMD EPYC).", "r²SCAN+rVV10 potentials and edges of a bulk crystal in our DFT code (6 atoms): 8 s on 16 vCPUs (AMD EPYC).", "HSE06 band edges of a bulk crystal in our DFT code (6 atoms): 8 s on 16 vCPUs (AMD EPYC).", "r²SCAN+rVV10 relaxation of a slab in our DFT code, 3 runs (12 to 42 atoms): 22 to 161 s each on 16 vCPUs (AMD EPYC, Intel Xeon).", "r²SCAN+rVV10 single point of a slab in our DFT code, 2 runs (30 to 42 atoms): 108 to 351 s each on 16 vCPUs (AMD EPYC).", "r²SCAN+rVV10 single point of a slab in our DFT code (12 atoms): 13 s on 16 vCPUs (Intel Xeon)."]}